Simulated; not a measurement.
{"solid": "PdZn", "about": "A crystal that was calculated as a possible film or rival in conductors' atomic layer deposition. It may be unstable, or no solid at these temperatures. It was relaxed from a database's structure, with no shaking. No other forms were searched, so this needn't be the lowest or the usual one.", "method": "Plane-wave PAW DFT, with no Hubbard U or spin–orbit coupling. rev-vdW-DF2 made the structures, and the other functionals are single points on those. Each energy had a search for lower electronic states, and is extrapolated to no smearing. optB88-vdW is close kin to rev-vdW-DF2, so their agreement shows little, and RPBE has no dispersion, which leaves layered and molecular crystals strained or unbound. Every functional's thermal terms come from rev-vdW-DF2's harmonic phonons (by phonopy), at a fixed volume, with no electronic, magnetic or configurational entropy. Melting, sublimation and other changes of phase are ignored.", "lab_check": "This sort of solid hasn't been checked against measurements here.", "formation_in_eV_an_atom": {"from": "solid Pd and solid Zn", "static_energy": {"rev-vdW-DF2": -0.566, "r²SCAN+rVV10": -0.598, "optB88-vdW": -0.559, "RPBE": -0.552}, "agreement_on_that": "The methods agree on the sign, and range over 0.05 eV an atom, or 8% of their mean.", "enthalpy_at_298_K": {"rev-vdW-DF2": -0.565, "r²SCAN+rVV10": -0.597, "optB88-vdW": -0.559, "RPBE": -0.552}, "free_energy_at_200_°C": {"rev-vdW-DF2": -0.55, "r²SCAN+rVV10": -0.582, "optB88-vdW": -0.544, "RPBE": -0.537}, "free_energy_at_300_°C": {"rev-vdW-DF2": -0.547, "r²SCAN+rVV10": -0.579, "optB88-vdW": -0.541, "RPBE": -0.534}, "free_energy_at_400_°C": {"rev-vdW-DF2": -0.544, "r²SCAN+rVV10": -0.576, "optB88-vdW": -0.537, "RPBE": -0.531}}, "in_rev-vdW-DF2": {"space_group": "P4/mmm (123)", "volume_in_Å³_an_atom": 14.17, "shortest_distances_in_Å": {"Pd–Pd": 2.888, "Pd–Zn": 2.656, "Zn–Zn": 2.888}, "structure": {"cell": {"a_Å": 2.888, "b_Å": 2.888, "c_Å": 3.397, "alpha": 90.0, "beta": 90.0, "gamma": 90.0}, "fractional_positions": "Zn 0.5000 0.5000 0.5000; Pd 0.0000 0.0000 0.0000"}, "phonons": {"atoms_in_the_supercell": 32, "highest_in_cm⁻¹_with_no_LO–TO_splitting": 221, "zero_point_energy_in_eV_an_atom": 0.026, "entropy_at_298_K_in_J/K_a_mole_of_formula_units": 72.9}}, "doubts": ["All four functionals make solid Pd a weak ferromagnet, which the real metal isn't. The energies of formation count from that state."], "run_times": ["rev-vdW-DF2 relaxation of a crystal (2 atoms): 18 s on 16 vCPUs (Intel Xeon).", "rev-vdW-DF2 single point, with a search for lower electronic states (2 atoms): 10 s on 16 vCPUs (AMD EPYC).", "r²SCAN+rVV10 single point, with a search for lower electronic states (2 atoms): 9 s on 16 vCPUs (AMD EPYC).", "optB88-vdW single point, with a search for lower electronic states (2 atoms): 23 s on 16 vCPUs (Intel Xeon).", "RPBE single point, with a search for lower electronic states (2 atoms): 15 s on 16 vCPUs (Intel Xeon).", "rev-vdW-DF2 forces for phonopy's finite displacements, in the DFT code (32 atoms): 24 s on 16 vCPUs (AMD EPYC)."]}